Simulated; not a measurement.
{"formula": "Ge2B2O5", "space_group": "P1", "property": "Bader charges", "method": {"name": "r²SCAN, with Bader's analysis of the density", "program": "our DFT code", "known_error": "In our tests on over 100 crystals, our DFT code's and VASP's mean charges of an element differed by 0.01 e in the median, and by about 0.3 e at most, in perchlorates, where our DFT code's match a calculation with all the electrons."}, "notes": ["Sites are numbered by element in the order of the structure's list, and are given only where an element's atoms differ by 0.05 e or more.", "A Bader charge is not an oxidation state: in a salt it's usually smaller, and in an alloy it also counts how the atoms share the space.", "Our own script averages the atoms' charges, and gives any maximum of the density on a bond between two like atoms of a non-metal or metalloid to those atoms.", "The remaining notes are on the crystal's structure and ground state.", "The gap in r²SCAN is typically 20 to 30% too narrow, by our tests."], "values": {"mean_charges_e": {"Ge": 1.37, "B": 2.43, "O": -1.52}, "charges_of_unlike_sites_e": {"O1": -1.44, "O2": -1.43, "O3": -1.62, "O4": -1.63, "O5": -1.57, "O6": -1.55, "O7": -1.56, "O8": -1.64, "O9": -1.5, "O10": -1.64, "O11": -1.57, "O12": -1.42, "O13": -1.42, "O14": -1.29, "O15": -1.51}, "mean_basin_volumes_Å3": {"Ge": 19.8, "B": 1.3, "O": 13.4}}, "structure": {"cell": {"a": 6.598, "b": 7.088, "c": 7.686, "alpha": 76.7, "beta": 77.34, "gamma": 72.99}, "sites": [["Ge", "1a", 0, 0, 0], ["Ge", "1a", 0.0089, 0.0048, 0.5608], ["Ge", "1a", 0.1964, 0.4767, 0.3283], ["Ge", "1a", 0.5742, 0.9686, 0.8607], ["Ge", "1a", 0.6972, 0.4609, 0.6096], ["Ge", "1a", 0.7679, 0.4244, 0.1838], ["B", "1a", 0.0496, 0.6087, 0.7993], ["B", "1a", 0.1962, 0.2749, 0.699], ["B", "1a", 0.2046, 0.3166, 0.0078], ["B", "1a", 0.5095, 0.8182, 0.4039], ["B", "1a", 0.5388, 0.1186, 0.1699], ["B", "1a", 0.5529, 0.1175, 0.4889], ["O", "1a", 0.0129, 0.235, 0.0799], ["O", "1a", 0.0551, 0.1361, 0.7403], ["O", "1a", 0.0743, 0.4855, 0.6781], ["O", "1a", 0.1238, 0.5327, 0.96], ["O", "1a", 0.3227, 0.229, 0.8467], ["O", "1a", 0.3331, 0.2558, 0.521], ["O", "1a", 0.3383, 0.2793, 0.1468], ["O", "1a", 0.4924, 0.9245, 0.2339], ["O", "1a", 0.5086, 0.62, 0.4498], ["O", "1a", 0.542, 0.9111, 0.531], ["O", "1a", 0.6438, 0.1731, 0.2977], ["O", "1a", 0.6868, 0.1083, 0.9946], ["O", "1a", 0.686, 0.139, 0.6125], ["O", "1a", 0.9134, 0.4036, 0.3877], ["O", "1a", 0.9455, 0.8077, 0.7632]], "relaxed_in": "r²SCAN", "starting_structure": "a guess, made by putting other elements into another crystal's structure, and relaxing or resizing it with learned potentials"}, "ground_state": {"method": "r²SCAN", "program": "our DFT code", "energy_above_hull_meV_per_atom": 100, "magnetic_order": "none"}, "run_times": {"this_property": ["Our DFT code, r²SCAN single point with Bader charges (27 atoms, 120 k-points): 43 s on 16 vCPUs (AMD EPYC)."]}}